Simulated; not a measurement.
{"property": "ideal tensile strength", "host": "Ni3Al", "host_structure": "L1₂", "load": "tension along [1 0 0]", "series": ["Ideal strengths of L1₂ Ni3Al", "The ideal strength of L1₂ crystals in tension along [1 0 0]"], "definition": "The crystal is stretched along [1 0 0], which is z, with its atoms and the other five stresses relaxed. The x axis is along [0 1 0]. The ideal strength is the first peak of the true stress against the engineering strain, along a path that keeps the cell's periodicity and the symmetry that the load leaves. It is an upper bound for a crystal with no defects, and real ones usually fail far below it.", "method": "PBEsol, r²SCAN and RPBE each relaxed the crystal and followed its own path, in VASP 6.6.1 (a patched build), in a cell of 4 atoms with 3,456 k-points and Methfessel–Paxton smearing of 0.2 eV. All values are from plane waves to 600 eV and the PAW datasets Ni_sv_GW and Al. Stresses were corrected for the basis's Pulay stress. An optimiser of ours relaxed whatever the load's symmetry leaves free, until what was left should change the stress by about 1% or 0.02 GPa, though a point, even the peak, can be some 6% high where the crystal is about to give way. The highest point was then nudged, within that symmetry, and relaxed again more tightly. A fall of under 2% or 0.12 GPa isn't counted as a peak. The peak is the highest calculated point, so its strain can be off by half a step, and its stress can be about 2% low. The runs had collinear spin, from a ferromagnetic start. PBEsol's path was tested near its highest stress, and further back if it was unstable there. The test took the phonons by finite displacements (Phonopy), at the 8 wavevectors of a supercell of 32 atoms with 216 k-points, and long waves in every direction from the elastic constants under that stress. It misses instabilities at other wavevectors, and any that has healed by that strain. Wavevectors are in the conventional cell's reciprocal vectors. A long wave's stiffness isn't given where a phonon at Γ is imaginary. There is no spin–orbit coupling, zero-point motion or temperature.", "known_errors": "On the cases calculated so far, the main method missed its check against published measurements, most of them taken from abstracts or at second hand: the limit in tension should be at least the strength of the best whiskers, nanowires and sheets, and was 2.4 times that at the median of 31 axes. But it was over 10% below in 5, mostly fcc metals along [1 1 0], whose measurements are themselves doubtful. Over all, the order was right in 84% of the pairs whose measurements differ by over 30%. In a sample of cases, a finer k-mesh with less smearing moved most peaks by under 1%, but several metals' by up to 7%. Where a curve pauses, the mesh can also decide whether that pause counts as the first peak, and so change the value severalfold. Single points in a second code, our DFT code, on the same structures gave most peak stresses within 2%, and all over 1 GPa within 6%. A metal's first slope is less certain than its peak. r²SCAN overstates ferromagnetic metals' moments, so PBEsol is the main method here.", "peak_stress_GPa": {"PBEsol": 39.7, "r2SCAN": 36.2, "RPBE": 32.5}, "agreement": "The methods span 7.2 GPa, or 20% of their mean size.", "strain_at_the_peak_percent": {"PBEsol": 35.0, "r2SCAN": 30.0, "RPBE": 35.0}, "how_the_path_ends": {"PBEsol, r2SCAN and RPBE": "The stress passes through a smooth peak."}, "earlier_instability": "In PBEsol the path becomes unstable at about 11.7% strain and 19.0 GPa, which is 48% of its highest stress, by a long elastic wave that runs along about (0.7, -0.7, 0) in x, y and z and moves the atoms along (0.7, 0.7, 0). Beyond that the crystal would leave this path. It may fail there, or turn into a less symmetric form that carries more, which wasn't followed.", "peak_stress_over_modulus_under_this_load_PBEsol": 0.274, "unstrained_crystal": {"space_group": "Pm-3m (221)", "conventional_cell_to_which_the_indices_refer": {"PBEsol": {"a_ang": 3.522}, "r2SCAN": {"a_ang": 3.524}, "RPBE": {"a_ang": 3.598}}, "modulus_under_this_load_from_the_elastic_constants_PBEsol_GPa": 145, "the_same_from_a_parabola_through_the_path's_first_three_points_PBEsol_GPa": 154, "structure_PBEsol": {"cell_ang": [[0.0, 0.0, 3.522], [3.521, 0.0, 0.0], [0.0, 3.521, 0.0]], "atoms_ang": ["Ni 1.761 1.761 0.000", "Ni 0.000 1.761 1.761", "Ni 1.761 0.000 1.761", "Al 0.000 0.000 0.000"]}}, "path_PBEsol": {"columns": ["strain_percent", "stress_GPa", "energy_meV_per_atom", "volume_change_percent", "strain_along_x_percent", "strain_along_y_percent", "the_Ni–Ni_bond_that_stretches_most_ang", "moment_muB_per_cell"], "rows": ["0.0 | 0.01 | 0.0 | 0.0 | 0.0 | 0.0 | 2.49 | 0.72", "1.0 | 1.54 | 0.5 | 0.3 | -0.4 | -0.4 | 2.498 | 0.72", "2.5 | 3.81 | 3.3 | 0.7 | -0.9 | -0.9 | 2.51 | 0.7", "5.0 | 7.93 | 12.9 | 1.5 | -1.7 | -1.7 | 2.533 | 0.64", "7.5 | 12.1 | 29.3 | 2.4 | -2.4 | -2.4 | 2.557 | 0.56", "10.0 | 16.4 | 52.3 | 3.5 | -3.0 | -3.0 | 2.582 | 0.46", "12.5 | 20.3 | 81.6 | 4.6 | -3.6 | -3.6 | 2.609 | 0.33", "15.0 | 24.0 | 116.6 | 5.9 | -4.0 | -4.0 | 2.637 | 0.2", "17.5 | 27.5 | 157.0 | 7.3 | -4.4 | -4.4 | 2.667 | 0", "20.0 | 30.7 | 202.2 | 8.9 | -4.7 | -4.7 | 2.698 | 0", "22.5 | 33.4 | 251.7 | 10.4 | -5.1 | -5.1 | 2.729 | 0.21", "25.0 | 35.6 | 304.7 | 12.0 | -5.3 | -5.3 | 2.761 | 0.26", "27.5 | 37.4 | 360.6 | 13.7 | -5.6 | -5.6 | 2.794 | 0.3", "30.0 | 38.7 | 418.5 | 15.6 | -5.7 | -5.7 | 2.828 | 0.34", "32.5 | 39.3 | 477.6 | 17.2 | -5.9 | -5.9 | 2.861 | 0.39", "35.0 | 39.7 | 537.4 | 19.0 | -6.1 | -6.1 | 2.896 | 0.45", "37.5 | 39.4 | 597.0 | 20.7 | -6.3 | -6.3 | 2.93 | 0.55", "40.0 | 38.8 | 655.6 | 22.6 | -6.4 | -6.4 | 2.965 | 0.67"]}, "tests_of_stability_PBEsol": {"columns": ["strain_percent", "lowest_phonon", "stiffness_of_the_softest_long_wave_GPa"], "rows": ["7.5 | 2.67 THz at q = (0.5, 0.5, 0.5) | 15.0", "10.0 | 2.12 THz at q = (0.5, 0.5, 0.5) | 5.3", "12.5 | 1.38 THz at q = (0.5, 0.5, 0.5) | -2.6", "20.0 | 2.27i THz at q = (0.5, 0.5, 0.5) | -16.7", "30.0 | 4.16i THz at Γ | –"]}, "path_r2SCAN_strain_percent_and_stress_GPa": "0.0 0.01; 1.0 1.5; 2.5 4.03; 5.0 8.68; 7.5 13.4; 10.0 18.2; 12.5 22.3; 15.0 26.2; 17.5 29.2; 20.0 31.6; 22.5 33.8; 25.0 35.5; 27.5 35.7; 30.0 36.2; 32.5 36.1; 35.0 35.4", "path_RPBE_strain_percent_and_stress_GPa": "0.0 -0.02; 1.0 1.33; 2.5 3.33; 5.0 7.0; 7.5 10.6; 10.0 14.2; 12.5 17.4; 15.0 20.4; 17.5 23.2; 20.0 25.7; 22.5 27.8; 25.0 29.7; 27.5 31.0; 30.0 32.0; 32.5 32.5; 35.0 32.5; 37.5 32.0; 40.0 31.2", "at_the_highest_stress_PBEsol": {"space_group": "P4/mmm (123)", "stresses_xx_yy_zz_yz_xz_xy_GPa_tension_positive": [-0.03, -0.03, 39.7, 0.0, 0.0, 0.0], "bonds_in_the_cell_with_their_lengths_unstrained_and_here_ang": ["8 Ni–Ni: 2.49 to 2.90", "8 Ni–Al: 2.49 to 2.90", "4 Ni–Al: 2.49 to 2.34", "4 Ni–Ni: 2.49 to 2.34"], "structure": {"cell_ang": [[0.0, 0.0, 4.755], [3.306, 0.0, 0.0], [0.0, 3.306, 0.0]], "atoms_ang": ["Ni 1.653 1.653 0.000", "Ni 0.000 1.653 2.377", "Ni 1.653 0.000 2.377", "Al 0.000 0.000 0.000"]}}, "run_times": ["PBEsol relaxation of the crystal, in VASP (4 atoms): 224 s on 16 vCPUs (AMD EPYC).", "PBEsol relaxations along the path, in VASP, 2 runs (4 atoms): 887 to 1,252 s each on 16 vCPUs (AMD EPYC).", "PBEsol phonons and stiffness of the unstrained crystal, in VASP (32 atoms): 4,349 s on 32 vCPUs (Intel Xeon).", "PBEsol phonons and stiffness of the strained crystal, in VASP, 5 runs (32 atoms): 15,189 to 18,788 s each on 32 vCPUs (AMD EPYC, Intel Xeon).", "r²SCAN relaxation of the crystal, in VASP (4 atoms): 189 s on 16 vCPUs (Intel Xeon).", "r²SCAN relaxations along the path, in VASP, 5 runs (4 atoms): 1,279 to 1,760 s each on 16 vCPUs (AMD EPYC).", "RPBE relaxation of the crystal, in VASP (4 atoms): 126 s on 16 vCPUs (AMD EPYC).", "RPBE relaxations along the path, in VASP, 2 runs (4 atoms): 1,243 to 1,335 s each on 16 vCPUs (AMD EPYC)."]}